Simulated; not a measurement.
{"formula": "Fr2CO3·3H2O", "space_group": "P2/c", "property": "orbital make-up of the electronic states", "method": {"name": "r²SCAN, with Löwdin's projections of the states", "program": "our DFT code", "known_error": "In our tests on 61 crystals, our DFT code and VASP agreed within 0.05 eV on a centre and 1 point on a share nine times in ten, but another choice of orbitals often changes a share by 10 to 60% of itself, and typically moves a centre by 0.1 eV, or by 0.3 for an early metal's d and 0.7 for a metal's p."}, "notes": ["Our DFT code projects the states on free atoms' orbitals, made orthogonal by Löwdin's method, and our own script averages over energy, so counts and shares are approximate.", "A shell's centre is the mean energy of the middle 80% of its filled states, over all its element's atoms, and its marks are the means around their 10% and 90% points. Its count includes its share of the bonds, so a formally empty shell has one too.", "What a shell has below the lowest energy that is counted, as in the 2s bands of N, O and F, is left out, so its count can be short.", "Energies are from the valence-band top, and states are counted down to −12 eV. A shell may have gaps between its marks, so its centre is a mean and needn't be a level. Weight in a distant band can pull a mark far out, and the centre too.", "The shares of the highest filled and the lowest empty state are means over any states that are degenerate with them. Those within 0.3 eV can differ, since a flatter band nearby can outweigh that state.", "The values leave out spin–orbit coupling.", "The remaining notes are on the crystal's structure and ground state.", "Nearly all the compounds of Fr from which the hull is built are copies of like elements' compounds, so a missing competing phase is likelier than usual.", "The gap in r²SCAN is typically 20 to 30% too narrow, by our tests."], "caution": "Some of these results are doubtful; see the notes after them.", "structure": {"cell": {"a": 6.573, "b": 6.962, "c": 8.908, "beta": 89.98}, "sites": [["Fr", "4g", 0.255, 0.1581, 0.4248], ["H", "4g", 0.2136, 0.4043, 0.1387], ["H", "4g", 0.2295, 0.3463, 0.9691], ["H", "4g", 0.3817, 0.2697, 0.7608], ["C", "2e", 0, 0.6737, 0.25], ["O", "2e", 0, 0.8555, 0.25], ["O", "2f", 0.5, 0.8161, 0.25], ["O", "4g", 0.1666, 0.4223, 0.7763], ["O", "4g", 0.2497, 0.2976, 0.071]], "relaxed_in": "r²SCAN", "starting_structure": "a guess, made by putting other elements into another crystal's structure, with its cell estimated from like compounds, by learned potentials and a fit to DFT's volumes"}, "values": {"filled_shells": {"H 1s": {"electrons_per_atom": 0.4, "centre_eV": -7.31, "lower_mark_eV": -8.5, "upper_mark_eV": -4.1}, "C 2p": {"electrons_per_atom": 1.4, "centre_eV": -5.69, "lower_mark_eV": -7.1, "upper_mark_eV": -4.5}, "O 2p": {"electrons_per_atom": 5.0, "centre_eV": -3.46, "lower_mark_eV": -7.7, "upper_mark_eV": -1.0}}, "shares_within_0.3_eV_of_the_valence_band_top_percent": {"O 2p": 98, "the rest": 2}, "shares_within_0.3_eV_of_the_conduction_band_bottom_percent": {"H 1s": 10, "O 2p": 1, "the rest": 89}, "shares_of_the_highest_filled_state_percent": {"O 2p": 98, "the rest": 2}, "shares_of_the_lowest_empty_state_percent": {"H 1s": 9, "the rest": 90}}, "ground_state": {"method": "r²SCAN", "program": "our DFT code", "energy_above_hull_meV_per_atom": 0, "magnetic_order": "none"}, "notes_on_the_results": {"notes": ["The rest of the states lies in shells that aren't named, such as most elements' outer s, or in no orbital, as between the atoms. At the conduction-band bottom it is so large that the named shells are a poor description. Most metals' empty p shells aren't projected on, so their neighbours' counts and shares take in part of that weight."]}, "run_times": {"this_property": ["Our DFT code, r²SCAN single point with density of states (30 atoms, 48 k-points, 504-point k-mesh for the density of states): 1.9 min on 16 vCPUs (Intel Xeon)."]}}